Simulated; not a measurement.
{"series": "Clusters of 2 atoms on Si(100)-(2×1), with one F on each dimer atom", "what_changes": "the metal", "about": "These values are gathered from the members' own records, and the series may have further members that aren't given here. A pair of members is compared in the methods that have both. The methods disagree on it if two put it in opposite orders, each by more than any stated margin, and it's otherwise too close to tell if one is within that margin. Signs are counted likewise. A percentage is null where the mean size is within the margin. Agreement between methods doesn't show that they're right.", "quantities": [{"quantity": "binding per atom, against lone adatoms, in eV", "methods_and_checks": ["Slab DFT in our DFT code, on the lowest flat and heaped clusters that a search with learned potentials and DFT found. Each semilocal method relaxed those, and any hybrid's or VASP's values are single points. A positive binding is a gain. One that breaks or much stretches a bond of the slab counts as reacted, and is used only where no other was found, or where most clusters react. A cluster is heaped if an atom sits on top of others, or stands over 1.2 Å above one and clearly further from the slab, so an upright one counts. Any other is called flat, and can be tilted, puckered or even three-dimensional. Either may be a saddle. This method missed our own marks against measurements. In r²SCAN+rVV10, dimers' binding on metals had a median error of 47% (0.09 eV; always guessing the measured median gives 34%), too strong in 6 of 14, with the right sign in 10 of 11 changes over 0.1 eV. Lone atoms' binding, nearly all on metals, had a median error of 26% (0.53 eV; always guessing the measured median gives 15%), too strong in 21 of 26, with the right sign in 48 of 62 changes over 0.1 eV. Whether the flat cluster of six is the lower gave the observed wetting in 50 of 59 pairs, and wrongly said 'wets' in 9 and 'does not wet' in 0, while guessing that metals alone are wetted gets 50. No nitride, silica or passivated face was among these. The search can miss a form's lowest cluster, and the slab, its mesh or a sheet's cell can be too small. A search of twice the effort from another seed, on 25 random pairs whose surface mostly stays intact, ended over 0.1 eV lower for 8 of 129 structures and as much higher for 1 (by at most 1.2 eV, or 11% of that one's binding against free atoms). It found 6 forms that the first hadn't, and missed 3. With a denser mesh (and a metal one layer thicker) or a wider sheet, the binding per atom of 12 clusters of four against free atoms moved by at most 0.09 eV (2%). Heaped less flat moved by at most 0.11 eV (10% of its mean size), but for one case whose new search missed the lowest heap, by 2.0 eV."], "members": [{"member": "Co", "note": "The cluster that the energies use lies wholly beneath the slab's top layer, so they say nothing of how the metal binds to this surface or wets it. The surface reacts, and a lower structure may well have been missed.", "r²SCAN+rVV10": 0.08, "PBEsol": -0.04, "rev-vdW-DF2": 0.03, "HSE06+D3(BJ)": 0.14}, {"member": "Cu", "note": "In r²SCAN+rVV10 the lone adatom has sunk into the surface, while 2 of the 2 atoms of the cluster that the energies use lie over 1.5 Å higher. So its bindings against lone adatoms include the cost of bringing those up, and don't say how atoms bind when they meet on top of the surface. The surface reacts, and a lower structure may well have been missed.", "r²SCAN+rVV10": 0.34, "PBEsol": 0.04, "rev-vdW-DF2": 0.41, "HSE06+D3(BJ)": 0.32}, {"member": "Rh", "note": "The cluster that the energies use lies wholly beneath the slab's top layer, so they say nothing of how the metal binds to this surface or wets it. The surface reacts, and a lower structure may well have been missed.", "r²SCAN+rVV10": 0.16, "rev-vdW-DF2": 0.18, "HSE06+D3(BJ)": 0.27}, {"member": "Ru", "note": "The cluster that the energies use lies wholly beneath the slab's top layer, so they say nothing of how the metal binds to this surface or wets it. The surface reacts, and a lower structure may well have been missed.", "r²SCAN+rVV10": 0.45, "PBEsol": 0.42, "rev-vdW-DF2": 0.53, "HSE06+D3(BJ)": 0.48}], "agreement": {"margin": 0.04, "all methods": {"on_each_member's_sign": {"agree": 2, "disagree": 0, "too_close_to_tell": 2}, "on_each_pair's_order": {"agree": 6, "disagree": 0}}, "rev-vdW-DF2 against r²SCAN+rVV10": {"on_each_member's_sign": {"agree": 3, "disagree": 0, "too_close_to_tell": 1}, "on_each_pair's_order": {"agree": 6, "disagree": 0}, "mean_difference": 0.03, "mean_absolute_difference_as_percent_of_the_mean_size": 21.4, "mean_absolute_difference_in_changes_between_members_as_percent_of_their_mean_size": 34.1}, "HSE06+D3(BJ) against r²SCAN+rVV10": {"on_each_member's_sign": {"agree": 4, "disagree": 0}, "on_each_pair's_order": {"agree": 6, "disagree": 0}, "mean_difference": 0.045, "mean_absolute_difference_as_percent_of_the_mean_size": 21.4, "mean_absolute_difference_in_changes_between_members_as_percent_of_their_mean_size": 32.6}, "PBEsol against r²SCAN+rVV10": {"on_each_member's_sign": {"agree": 1, "disagree": 0, "too_close_to_tell": 2}, "on_each_pair's_order": {"agree": 3, "disagree": 0}, "mean_difference": -0.15, "mean_absolute_difference_as_percent_of_the_mean_size": 51.7, "mean_absolute_difference_in_changes_between_members_as_percent_of_their_mean_size": 73.0}}}, {"quantity": "energy per atom over the bulk metal, in eV", "methods_and_checks": ["Slab DFT in our DFT code, on the lowest flat and heaped clusters that a search with learned potentials and DFT found. Each semilocal method relaxed those, and any hybrid's or VASP's values are single points. A positive binding is a gain. One that breaks or much stretches a bond of the slab counts as reacted, and is used only where no other was found, or where most clusters react. A cluster is heaped if an atom sits on top of others, or stands over 1.2 Å above one and clearly further from the slab, so an upright one counts. Any other is called flat, and can be tilted, puckered or even three-dimensional. Either may be a saddle. This method missed our own marks against measurements. In r²SCAN+rVV10, dimers' binding on metals had a median error of 47% (0.09 eV; always guessing the measured median gives 34%), too strong in 6 of 14, with the right sign in 10 of 11 changes over 0.1 eV. Lone atoms' binding, nearly all on metals, had a median error of 26% (0.53 eV; always guessing the measured median gives 15%), too strong in 21 of 26, with the right sign in 48 of 62 changes over 0.1 eV. Whether the flat cluster of six is the lower gave the observed wetting in 50 of 59 pairs, and wrongly said 'wets' in 9 and 'does not wet' in 0, while guessing that metals alone are wetted gets 50. No nitride, silica or passivated face was among these. The search can miss a form's lowest cluster, and the slab, its mesh or a sheet's cell can be too small. A search of twice the effort from another seed, on 25 random pairs whose surface mostly stays intact, ended over 0.1 eV lower for 8 of 129 structures and as much higher for 1 (by at most 1.2 eV, or 11% of that one's binding against free atoms). It found 6 forms that the first hadn't, and missed 3. With a denser mesh (and a metal one layer thicker) or a wider sheet, the binding per atom of 12 clusters of four against free atoms moved by at most 0.09 eV (2%). Heaped less flat moved by at most 0.11 eV (10% of its mean size), but for one case whose new search missed the lowest heap, by 2.0 eV."], "members": [{"member": "Co", "note": "The cluster that the energies use lies wholly beneath the slab's top layer, so they say nothing of how the metal binds to this surface or wets it. The surface reacts, and a lower structure may well have been missed.", "r²SCAN+rVV10": 1.03, "PBEsol": 0.6, "rev-vdW-DF2": 0.93}, {"member": "Cu", "note": "The surface reacts, and a lower structure may well have been missed.", "r²SCAN+rVV10": 1.41, "PBEsol": 1.35, "rev-vdW-DF2": 1.33}, {"member": "Ir", "note": "The cluster that the energies use lies wholly beneath the slab's top layer, so they say nothing of how the metal binds to this surface or wets it. The surface reacts, and a lower structure may well have been missed.", "r²SCAN+rVV10": 1.28, "PBEsol": 1.07, "rev-vdW-DF2": 1.35}, {"member": "Mo", "note": "The surface reacts, and a lower structure may well have been missed.", "r²SCAN+rVV10": 2.4, "PBEsol": 2.26, "rev-vdW-DF2": 2.35}, {"member": "Rh", "note": "The cluster that the energies use lies wholly beneath the slab's top layer, so they say nothing of how the metal binds to this surface or wets it. The surface reacts, and a lower structure may well have been missed.", "r²SCAN+rVV10": 0.65, "rev-vdW-DF2": 0.71}, {"member": "Ru", "note": "The cluster that the energies use lies wholly beneath the slab's top layer, so they say nothing of how the metal binds to this surface or wets it. The surface reacts, and a lower structure may well have been missed.", "r²SCAN+rVV10": 1.11, "PBEsol": 0.92, "rev-vdW-DF2": 1.21}, {"member": "W", "note": "The surface reacts, and a lower structure may well have been missed.", "r²SCAN+rVV10": 2.86, "PBEsol": 2.73, "rev-vdW-DF2": 2.66}], "agreement": {"margin": 0.04, "all methods": {"on_each_member's_sign": {"agree": 7, "disagree": 0}, "on_each_pair's_order": {"agree": 20, "disagree": 0, "too_close_to_tell": 1}}, "rev-vdW-DF2 against r²SCAN+rVV10": {"on_each_member's_sign": {"agree": 7, "disagree": 0}, "on_each_pair's_order": {"agree": 20, "disagree": 0, "too_close_to_tell": 1}, "mean_difference": -0.0286, "mean_absolute_difference_as_percent_of_the_mean_size": 6.1, "mean_absolute_difference_in_changes_between_members_as_percent_of_their_mean_size": 14.3}, "PBEsol against r²SCAN+rVV10": {"on_each_member's_sign": {"agree": 6, "disagree": 0}, "on_each_pair's_order": {"agree": 15, "disagree": 0}, "mean_difference": -0.193, "mean_absolute_difference_as_percent_of_the_mean_size": 11.5, "mean_absolute_difference_in_changes_between_members_as_percent_of_their_mean_size": 16.3}}}]}